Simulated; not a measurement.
{"film": "amorphous InGaZnO₄ (cooled at 270 K/ps)", "defect": "an oxygen vacancy", "series": "Oxygen vacancies in amorphous InGaZnO₄ (cooled at 270 K/ps), from site to site", "method": "Plane-wave PAW DFT in our DFT code, at the one k-point (¼, ¼, ¼) and at the film's own fixed lattice. r²SCAN found the structures, with the middle of a smooth cutoff at 330 eV in the searches and then at 540 eV. HSE06, DD-PBE0 and HISS are single points at those structures, at 510 eV. DD-PBE0 has 1/ε∞ = 0.279 of exact exchange, by the film's calculated ε∞, and HISS is a double range-separated hybrid. An even number of electrons was relaxed without spin, and then tested for a lower magnetic state in r²SCAN, but in the hybrids only at saddles with a narrow gap. \"HSE06, relaxed\" is no single point, but has each structure converged again in HSE06. At each charge DFT relaxed starting structures about the site, and for a full shell that stayed there a learned potential proposed more. The lowest form at the site was taken, which needn't be the lowest in the cell. Where hops were searched, it then settled, step by step, into any lower minimum that it reaches with its electrons kept, either over less than 0.2 eV or, if that minimum is no hop away, by a way no higher than its lowest hop. Values are for the settled form unless they say otherwise. A vacancy lies at that O site of the perfect film which is left over when all O are matched to those by the least movement, so it can move while trapped electrons stay on some of the same metals. An ionised one often settles at another site, and its main level then includes that move. Annealing, which wasn't done, would let an ionised one find lower sites and the glass close up further about it, and so raise its levels. A hop moves an O or H by over 1.5 Å to another site, or changes what an H is bonded to. It keeps any trapped electrons at every minimum and saddle on its way, and in r²SCAN has a barrier back of at least 0.15 eV. Its barrier is r²SCAN's highest saddle over the start, with no zero-point energy or correction for images. Where it has several, those within 0.1 eV of that one were tested too, and some lower ones, as where its prefactor is large. Its rate adds the waiting time over any of them that lengthens the wait by a quarter or more in some method. An untested one may still be the slowest. A rate is along that one way, and counts no time in any minimum but the start. A hop's end may fall further. A single hop may be undone, so these aren't the activation energies of diffusion. Climbing-image nudged elastic bands (NEBs) ran towards the likeliest neighbouring minima. A saddle was sought at each hump, and any that converged was relaxed down both sides, until saddles, or NEBs with no hump, joined the two ends, or a few rounds had run. The lowest hops found are given, with each sort of end in turn. Rates are from harmonic transition-state theory with quantum modes and no thermal expansion, times Skodje and Truhlar's tunnelling factor for a parabolic barrier. A prefactor is one saddle's rate divided by exp(−barrier/kT), so it includes the zero-point energy, which the barrier leaves out. Every method's rate has r²SCAN's prefactor, in which any other mode within 15 cm⁻¹ of zero counts as 15. The modes are the whole cell's, at the lower cutoff. Structures and charges are r²SCAN's. In, Ga and Zn count as bonded to O within 2.65, 2.35 and 2.5 Å, and to H within 2.45, 2.2 and 2.25. A bond to O is broken or made if it passes that by 0.15 Å on both sides. Coordinates are in Å from the O, the vacant site, the H or the middle of two H.", "film's_making": "The film is modelled by 8 cubic, periodic and stoichiometric cells of 168 atoms, with no surface and no hydrogen of their own. A learned potential cooled each from a melt, at 270 K/ps from 1,900 to 700 K, at no pressure. r²SCAN relaxed the cells to zero pressure, though a cube keeps a shear stress of about 1 GPa, and aged them: it put a vacancy (neutral, and +2) or a proton at each O, or a hydride beside each metal atom, relaxed, undid that and relaxed again, and kept any form that was over 0.04 eV lower with no O–O or metal–metal bond. A wider search can still find lower ones. A sputtered or ALD film isn't made so, and its structure may differ.", "known_errors": "At 34 sites r²SCAN's search was repeated with twice the effort and another seed. Of their 50 lowest barriers, 37 stayed within 0.05 eV. The rest moved by a median of 24%, and three several-fold, mostly as the defect began in another form. At the full cutoff and with opposite finite differences, 12 hops' r²SCAN prefactors moved by 0.08 of a decade (root mean square; 20%), but the harmonic approximation itself wasn't tested. Converged again in cells eight times as large, in r²SCAN at the lower cutoff, 61 barriers moved by 0.10 eV (root mean square; 12% of their mean), and most where the defect rearranges the film widely. Nine more had saddles whose filled level lay over r²SCAN's conduction edge or within 0.3 eV of it, and at least four of those ionised. Even with their electrons kept at the defect, the nine fell by 25% on average (17% in HSE06 at those structures), and two by over 75%. At the same structures, 31 r²SCAN barriers differed in VASP by 0.05 eV (root mean square; 6%). Against the RPA at the same structures, 36 barriers of defects with H were on average 12% lower in r²SCAN, and 7 to 8% in HSE06 and DD-PBE0, while HISS's scattered by 12%. For 24 of bare vacancies, the root mean square difference was 5% in HSE06 and DD-PBE0, 10% in r²SCAN and 14% in HISS. ", "lab_check": "We found no measured barrier or rate that is known to be this defect's, so these values are unchecked. Models of films' anneals and transistors' drift that were built on like calculations have missed their tests against measurements.", "cell": {"atoms": "In24 Ga24 Zn24 O96", "side_Å": 12.87, "film's_density_g/cm³": 5.75}, "site": "cell 4, site 84 (InGa2Zn), an O that was chosen at random, apart from its cell's others", "charges": [{"charge": "+2", "start": {"vacant_O_site_in_the_perfect_film,_which_isn't_the_chosen_one": {"its_metals_(and_how_many_O_each_has)": "Ga at 1.88 Å (5 O), Ga at 1.92 Å (5 O), In at 2.15 Å (6 O)", "Bader_charge_e": -1.32, "electron's_potential_energy_over_the_mean_at_O_eV": -0.01}}, "search": "18 relaxations at neighbouring places, 51 NEBs and 54 saddles", "hops": [{"hop": "the vacancy moves", "saddles_on_the_way": 3, "film's_change": {"furthest_move": "O by 2.19 Å", "move_over_0.5_Å": "5 O, 1 In and 1 Zn", "bonds_broken": "2 In–O, 4 Ga–O and 1 Zn–O", "bonds_made": "2 In–O and 3 Ga–O"}, "saddle": {"its_unstable_mode_moves_most": "O", "moving_O's_metals": "Ga at 1.86 Å (4 O), Ga at 1.95 Å (5 O), Ga at 2.30 Å (5 O), Ga at 2.34 Å (5 O)", "atoms_within_3.5_Å_of_the_moving_O_xyz": "O 0.00 0.00 0.00; Ga 1.71 -0.38 0.63; Ga -0.91 1.72 0.08; Ga -0.77 -0.18 -2.17; Ga -1.56 -0.91 1.49; O -2.40 0.56 0.67; O -1.02 1.70 -1.77; O -0.65 -2.49 0.92; O 2.42 -1.59 -0.48; O 0.48 2.82 0.67; O 2.74 1.16 0.71; O 1.72 -1.16 2.32; O -0.65 -2.14 -2.18; In 0.78 -3.01 -0.76; O -2.63 -0.39 -2.02", "imaginary_wavenumber_cm⁻¹": 120}, "end": {"metals_about_the_emptied_site": "InGa3"}, "end_over_the_start_eV": {"r²SCAN": 0.27, "HSE06": 0.33, "DD-PBE0": 0.35, "HISS": 0.42, "HSE06, relaxed": 0.33}, "barrier_eV": {"r²SCAN": 0.66, "HSE06": 0.77, "DD-PBE0": 0.81, "HISS": 0.96, "HSE06, relaxed": 0.76}, "barrier's_range_across_methods": {"eV": 0.3, "percent_of_their_mean": 38}, "zero-point_change_eV": -0.08, "other_saddles_that_slow_it": [{"over_r²SCAN's_highest_eV": {"r²SCAN": -0.05, "HSE06": -0.05, "DD-PBE0": -0.05, "HISS": -0.05}, "imaginary_wavenumber_cm⁻¹": 66, "zero-point_change_eV": -0.08, "prefactor_THz": {"100 °C": 95.0, "250 °C": 69.0, "400 °C": 60.0}}], "rates": {"100 °C": {"prefactor_THz": 460.0, "log10_of_the_rate_per_second": {"r²SCAN": 5.5, "HSE06": 4.0, "DD-PBE0": 3.5, "HISS": 1.5, "HSE06, relaxed": 4.1}, "range_in_decades": 4.0}, "250 °C": {"prefactor_THz": 350.0, "log10_of_the_rate_per_second": {"r²SCAN": 7.8, "HSE06": 6.7, "DD-PBE0": 6.3, "HISS": 4.9, "HSE06, relaxed": 6.8}, "range_in_decades": 2.9}, "400 °C": {"prefactor_THz": 310.0, "log10_of_the_rate_per_second": {"r²SCAN": 9.1, "HSE06": 8.2, "DD-PBE0": 7.9, "HISS": 6.9, "HSE06, relaxed": 8.3}, "range_in_decades": 2.2}}, "notes": ["Its rates count the other saddle given too, while the barrier and the prefactor beside them are those of r²SCAN's highest alone. A height over it is from single points at both saddles, as the search left them, with spin tested only at a narrow gap. Relaxed HSE06 takes HSE06's."]}, {"hop": "the vacancy moves", "saddles_on_the_way": 3, "film's_change": {"furthest_move": "O by 2.46 Å", "move_over_0.5_Å": "8 O, 1 In, 5 Zn and 3 Ga", "bonds_broken": "2 In–O, 4 Ga–O and 7 Zn–O", "bonds_made": "2 In–O, 5 Ga–O and 6 Zn–O"}, "saddle": {"its_unstable_mode_moves_most": "O", "moving_O's_metals": "Ga at 1.86 Å (5 O), In at 2.04 Å (5 O), Ga at 2.34 Å (5 O)", "atoms_within_3.5_Å_of_the_moving_O_xyz": "O 0.00 0.00 0.00; Ga 1.48 0.77 0.83; In 0.68 -1.76 -0.77; Ga -1.51 0.68 1.65; O -0.08 1.95 1.61; Ga -0.90 0.89 -2.31; O -0.77 -1.05 -2.40; O -2.36 1.68 0.36; O 2.92 0.18 -0.43; O 1.79 -0.19 2.39; Ga -0.94 3.00 0.18; O -0.73 2.66 -1.67; O -2.63 -0.83 1.68; O 1.84 -2.81 0.86", "imaginary_wavenumber_cm⁻¹": 124}, "end": {"metals_about_the_emptied_site": "InGaZn2"}, "end_over_the_start_eV": {"r²SCAN": 0.57, "HSE06": 0.6, "DD-PBE0": 0.62, "HISS": 0.71, "HSE06, relaxed": 0.59}, "barrier_eV": {"r²SCAN": 1.0, "HSE06": 1.05, "DD-PBE0": 1.08, "HISS": 1.19, "HSE06, relaxed": 1.04}, "barrier's_range_across_methods": {"eV": 0.2, "percent_of_their_mean": 18}, "zero-point_change_eV": -0.04, "other_saddles_that_slow_it": [{"over_r²SCAN's_highest_eV": {"r²SCAN": -0.07, "HSE06": -0.05, "DD-PBE0": -0.04, "HISS": -0.02}, "imaginary_wavenumber_cm⁻¹": 158, "zero-point_change_eV": -0.06, "prefactor_THz": {"100 °C": 72.0, "250 °C": 57.0, "400 °C": 51.0}}], "rates": {"100 °C": {"prefactor_THz": 55.0, "log10_of_the_rate_per_second": {"r²SCAN": 0.3, "HSE06": -0.5, "DD-PBE0": -0.9, "HISS": -2.5, "HSE06, relaxed": -0.4}, "range_in_decades": 2.8}, "250 °C": {"prefactor_THz": 49.0, "log10_of_the_rate_per_second": {"r²SCAN": 4.0, "HSE06": 3.4, "DD-PBE0": 3.2, "HISS": 2.0, "HSE06, relaxed": 3.5}, "range_in_decades": 2.0}, "400 °C": {"prefactor_THz": 46.0, "log10_of_the_rate_per_second": {"r²SCAN": 6.1, "HSE06": 5.6, "DD-PBE0": 5.4, "HISS": 4.5, "HSE06, relaxed": 5.7}, "range_in_decades": 1.6}}, "notes": ["Its rates count the other saddle given too, while the barrier and the prefactor beside them are those of r²SCAN's highest alone. A height over it is from single points at both saddles, as the search left them, with spin tested only at a narrow gap. Relaxed HSE06 takes HSE06's."]}, {"hop": "the vacancy moves", "saddles_on_the_way": 2, "film's_change": {"furthest_move": "O by 2.25 Å", "move_over_0.5_Å": "11 O, 1 In, 1 Zn and 2 Ga", "bonds_broken": "4 In–O, 3 Ga–O and 1 Zn–O", "bonds_made": "5 In–O, 3 Ga–O and 3 Zn–O"}, "saddle": {"its_unstable_mode_moves_most": "O", "moving_O's_metals": "Ga at 1.78 Å (4 O), In at 2.04 Å (6 O)", "atoms_within_3.5_Å_of_the_moving_O_xyz": "O 0.00 0.00 0.00; Ga -0.89 1.18 -0.99; In 0.86 -1.70 0.72; O 0.03 0.91 -2.61; O -0.64 -1.25 2.42; O 1.79 -1.93 -1.20; Ga 1.81 0.82 2.19; O 2.71 -0.38 1.13; O -2.71 0.85 -0.84; In 0.25 -1.40 -2.61; O 0.18 1.65 2.50; O -0.99 2.93 -0.31; Ga -1.26 0.46 2.88; Zn 3.18 -0.55 -0.85; O -2.32 1.67 1.90", "imaginary_wavenumber_cm⁻¹": 130}, "end": {"metals_about_the_emptied_site": "In3Ga"}, "end_over_the_start_eV": {"r²SCAN": 0.66, "HSE06": 0.79, "DD-PBE0": 0.81, "HISS": 0.95, "HSE06, relaxed": 0.78}, "barrier_eV": {"r²SCAN": 1.08, "HSE06": 1.22, "DD-PBE0": 1.25, "HISS": 1.38, "HSE06, relaxed": 1.21}, "barrier's_range_across_methods": {"eV": 0.29, "percent_of_their_mean": 24}, "zero-point_change_eV": -0.06, "rates": {"100 °C": {"prefactor_THz": 84.0, "log10_of_the_rate_per_second": {"r²SCAN": -0.7, "HSE06": -2.6, "DD-PBE0": -3.0, "HISS": -4.7, "HSE06, relaxed": -2.4}, "range_in_decades": 4.0}, "250 °C": {"prefactor_THz": 69.0, "log10_of_the_rate_per_second": {"r²SCAN": 3.4, "HSE06": 2.0, "DD-PBE0": 1.8, "HISS": 0.6, "HSE06, relaxed": 2.2}, "range_in_decades": 2.8}, "400 °C": {"prefactor_THz": 63.0, "log10_of_the_rate_per_second": {"r²SCAN": 5.7, "HSE06": 4.6, "DD-PBE0": 4.4, "HISS": 3.5, "HSE06, relaxed": 4.7}, "range_in_decades": 2.2}}}]}, {"charge": "0", "start": {"vacant_O_site_in_the_perfect_film": {"its_metals_(and_how_many_O_each_has)": "Ga at 1.95 Å (4 O), Ga at 1.99 Å (5 O), Zn at 2.01 Å (4 O), In at 2.23 Å (5 O)", "Bader_charge_e": -1.32, "electron's_potential_energy_over_the_mean_at_O_eV": -0.1}, "trapped_electrons": {"of_the_highest_filled_level": "Ga with 3 O has 23% (and gains 0.74 e), Zn with 3 O has 17% (and gains 0.34 e)", "closest_of_those_metals": "Ga–Zn at 2.64 Å, against 3.45 in the perfect film"}}, "search": "12 relaxations at neighbouring places, 21 NEBs and 26 saddles", "ionising": "It can give electrons to the conduction band. In r²SCAN the lowest such way found has its top 0.18 eV over the start. That is only an upper bound, and has no rate, since the band lies well over its true edge at this k-point.", "hops": "None with a converged saddle and its electrons trapped all the way was found within about 3.5 eV, which doesn't show that there is none."}], "note_on_the_runs": "A run of rough relaxations has up to four, with the time of all and the steps of the longest.", "run_times": ["rough r²SCAN relaxations of a search, in our DFT code, 10 runs (167 atoms): 76 to 512 s each on 8 vCPUs (AMD EPYC).", "rough r²SCAN bands, with their saddles and descents, in our DFT code, 72 runs (167 atoms): 111 to 1,504 s each on 8 vCPUs (AMD EPYC, Intel Xeon).", "r²SCAN saddle search and single point, in our DFT code, 4 runs (167 atoms): 193 to 297 s each on 8 vCPUs (AMD EPYC).", "single points in HSE06, DD-PBE0, HISS, with the search for lower states, in our DFT code, 6 runs (167 atoms): 37 to 50 s each on one H200.", "HSE06 saddle search and single point, in our DFT code, 3 runs (167 atoms): 26 to 43 s each on one H200.", "r²SCAN relaxation and single point, in our DFT code, 3 runs (167 atoms): 175 to 249 s each on 8 vCPUs (AMD EPYC).", "HSE06 relaxation and single point, in our DFT code, 2 runs (167 atoms): 23 to 29 s each on one H200.", "the whole cell's rough r²SCAN force constants, by finite differences, in our DFT code, 4 runs (167 atoms): 166 to 217 s each on one H200.", "HSE06 relaxation and single point, in our DFT code (167 atoms): 22 s on one H100.", "the whole cell's rough r²SCAN force constants, by finite differences, in our DFT code, 2 runs (167 atoms): 181 to 199 s each on one H100.", "single points in r²SCAN, HSE06, DD-PBE0, HISS, with the search for lower states, in our DFT code, 4 runs (167 atoms): 41 to 60 s each on one H100."]}